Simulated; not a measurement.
{"series": "Wet etching by H₂O₂ with F⁻, as an oxidant, with 3 further water molecules: Si–CH₃, with OH or F on the centre", "what_changes": "the number of F groups on the centre", "about": "These values are gathered from the members' own records, and the series may have further members that aren't given here. A pair of members is compared in the methods that have both. The methods disagree on it if two put it in opposite orders, each by more than any stated margin, and it's otherwise too close to tell if one is within that margin. Signs are counted likewise. A percentage is null where the mean size is within the margin. Agreement between methods doesn't show that they're right.", "quantities": [{"quantity": "the free-energy barrier at 25 °C, in kJ/mol, as the largest rise from the separate reactants, their complex or an intermediate", "methods_and_checks": ["Each cluster is a free molecule, whose name gives the bond that breaks after a dash, or as atoms 1 and 2 of its SMILES, and one step's rate isn't a film's etch rate. The functionals' values are def2-TZVPD single points by PySCF 2.15.1, in SMD water unless another continuum is named, on B3LYP-D4's structures, which a learned potential proposed, and with B3LYP-D4's vibrations. Any CCSD(T) is Psi4 1.11's DLPNO, with MP2's correction to the basis limit and ωB97M-V's solvation. The separate reactants are the cluster alone, and the etchant with its waters, each at 1 mol/L but for water, which is pure. Every method's barrier is along the path whose top is the lowest found by ωB97M-V, though it may start from a minimum beside that path, and every method's highest free energy is on that same path, which needn't be the lowest by the other methods. These calculations missed their check against measurements. ωB97M-V's barriers are 13 kJ/mol (17%) off on average for molecules in water, and order 49 of 53 clearly different pairs rightly, but its differences are about as far off as the measured ones are large. Against films' etch rates it's 27 kJ/mol (30%) off for Si, Ge and their compounds, and 44 (54%) too low for metals' oxides. It orders only 24 of 35 clear pairs of films rightly, and wrongly makes nitride faster than silica in dilute HF, and Ge slower than Si in H₂O₂.", "In our oxidations by peroxides, ωB97M-V is on average 14 kJ/mol (about 12% of the barrier) above CCSD(T) at 100 highest saddles whose O–O is over 1.7 Å, by up to 49, but on average level with it at 292 shorter ones. So a barrier with a long O–O is probably too high, and its choice between two mechanisms with unlike O–O lengths is unreliable.", "The products' complex is the lowest oxidised form that was found, which may lie further steps beyond the last saddle.", "The etchant's parts start together, and the cost of bringing them together from a dilute bath is left out."], "members": [{"member": "Si(OH)₃–CH₃", "note": "Oxidation in several steps. Its zero leaves out the coming together of F⁻ and H₂O₂ from a dilute bath, whose free energy is −6 kJ/mol by ωB97M-V at 1 mol/L, from three waters round each.", "ωB97M-V": 183.5, "PBE0-D3(BJ)": 159.6, "r²SCAN-D4": 117.3, "LC-ωPBE-D3(BJ)": 211.8, "CCSD(T)": 165.9, "ωB97M-V in C-PCM": 166.7}, {"member": "Si(OH)₂F–CH₃", "note": "Oxidation in several steps. Its zero leaves out the coming together of F⁻ and H₂O₂ from a dilute bath, whose free energy is −6 kJ/mol by ωB97M-V at 1 mol/L, from three waters round each.", "ωB97M-V": 160.0, "PBE0-D3(BJ)": 142.0, "r²SCAN-D4": 100.7, "LC-ωPBE-D3(BJ)": 188.8, "CCSD(T)": 155.0, "ωB97M-V in C-PCM": 151.4}, {"member": "Si(OH)F₂–CH₃", "note": "Oxidation in several steps. Its zero leaves out the coming together of F⁻ and H₂O₂ from a dilute bath, whose free energy is −6 kJ/mol by ωB97M-V at 1 mol/L, from three waters round each.", "ωB97M-V": 146.3, "PBE0-D3(BJ)": 126.3, "r²SCAN-D4": 81.4, "LC-ωPBE-D3(BJ)": 172.3, "CCSD(T)": 139.1, "ωB97M-V in C-PCM": 138.9}, {"member": "SiF₃–CH₃", "note": "Oxidation in several steps. Its zero leaves out the coming together of F⁻ and H₂O₂ from a dilute bath, whose free energy is −6 kJ/mol by ωB97M-V at 1 mol/L, from three waters round each.", "ωB97M-V": 146.8, "PBE0-D3(BJ)": 137.6, "r²SCAN-D4": 92.0, "LC-ωPBE-D3(BJ)": 174.1, "CCSD(T)": 149.9, "ωB97M-V in C-PCM": 140.1}], "agreement": {"margin": 4.0, "all methods": {"on_each_member's_sign": {"agree": 4, "disagree": 0}, "on_each_pair's_order": {"agree": 5, "disagree": 0, "too_close_to_tell": 1}}, "PBE0-D3(BJ) against ωB97M-V": {"on_each_member's_sign": {"agree": 4, "disagree": 0}, "on_each_pair's_order": {"agree": 5, "disagree": 0, "too_close_to_tell": 1}, "mean_difference": -17.8, "mean_absolute_difference_as_percent_of_the_mean_size": 11.2, "mean_absolute_difference_in_changes_between_members_as_percent_of_their_mean_size": 36.9}, "r²SCAN-D4 against ωB97M-V": {"on_each_member's_sign": {"agree": 4, "disagree": 0}, "on_each_pair's_order": {"agree": 5, "disagree": 0, "too_close_to_tell": 1}, "mean_difference": -61.3, "mean_absolute_difference_as_percent_of_the_mean_size": 38.5, "mean_absolute_difference_in_changes_between_members_as_percent_of_their_mean_size": 31.9}, "LC-ωPBE-D3(BJ) against ωB97M-V": {"on_each_member's_sign": {"agree": 4, "disagree": 0}, "on_each_pair's_order": {"agree": 5, "disagree": 0, "too_close_to_tell": 1}, "mean_difference": 27.6, "mean_absolute_difference_as_percent_of_the_mean_size": 17.3, "mean_absolute_difference_in_changes_between_members_as_percent_of_their_mean_size": 7.5}, "CCSD(T) against ωB97M-V": {"on_each_member's_sign": {"agree": 4, "disagree": 0}, "on_each_pair's_order": {"agree": 5, "disagree": 0, "too_close_to_tell": 1}, "mean_difference": -6.68, "mean_absolute_difference_as_percent_of_the_mean_size": 5.2, "mean_absolute_difference_in_changes_between_members_as_percent_of_their_mean_size": 51.5}, "ωB97M-V in C-PCM against ωB97M-V": {"on_each_member's_sign": {"agree": 4, "disagree": 0}, "on_each_pair's_order": {"agree": 5, "disagree": 0, "too_close_to_tell": 1}, "mean_difference": -9.88, "mean_absolute_difference_as_percent_of_the_mean_size": 6.2, "mean_absolute_difference_in_changes_between_members_as_percent_of_their_mean_size": 25.2}}}, {"quantity": "the path's highest free energy above the separate reactants at 25 °C, in kJ/mol", "methods_and_checks": ["Each cluster is a free molecule, whose name gives the bond that breaks after a dash, or as atoms 1 and 2 of its SMILES, and one step's rate isn't a film's etch rate. The functionals' values are def2-TZVPD single points by PySCF 2.15.1, in SMD water unless another continuum is named, on B3LYP-D4's structures, which a learned potential proposed, and with B3LYP-D4's vibrations. Any CCSD(T) is Psi4 1.11's DLPNO, with MP2's correction to the basis limit and ωB97M-V's solvation. The separate reactants are the cluster alone, and the etchant with its waters, each at 1 mol/L but for water, which is pure. Every method's barrier is along the path whose top is the lowest found by ωB97M-V, though it may start from a minimum beside that path, and every method's highest free energy is on that same path, which needn't be the lowest by the other methods. These calculations missed their check against measurements. ωB97M-V's barriers are 13 kJ/mol (17%) off on average for molecules in water, and order 49 of 53 clearly different pairs rightly, but its differences are about as far off as the measured ones are large. Against films' etch rates it's 27 kJ/mol (30%) off for Si, Ge and their compounds, and 44 (54%) too low for metals' oxides. It orders only 24 of 35 clear pairs of films rightly, and wrongly makes nitride faster than silica in dilute HF, and Ge slower than Si in H₂O₂.", "In our oxidations by peroxides, ωB97M-V is on average 14 kJ/mol (about 12% of the barrier) above CCSD(T) at 100 highest saddles whose O–O is over 1.7 Å, by up to 49, but on average level with it at 292 shorter ones. So a barrier with a long O–O is probably too high, and its choice between two mechanisms with unlike O–O lengths is unreliable.", "The products' complex is the lowest oxidised form that was found, which may lie further steps beyond the last saddle.", "The etchant's parts start together, and the cost of bringing them together from a dilute bath is left out."], "members": [{"member": "Si(OH)₃–CH₃", "ωB97M-V": 183.5, "PBE0-D3(BJ)": 159.6, "r²SCAN-D4": 117.3, "LC-ωPBE-D3(BJ)": 211.8, "CCSD(T)": 165.9, "ωB97M-V in C-PCM": 166.7}, {"member": "Si(OH)₂F–CH₃", "ωB97M-V": 160.0, "PBE0-D3(BJ)": 142.0, "r²SCAN-D4": 100.7, "LC-ωPBE-D3(BJ)": 188.8, "CCSD(T)": 155.0, "ωB97M-V in C-PCM": 151.4}, {"member": "Si(OH)F₂–CH₃", "ωB97M-V": 146.3, "PBE0-D3(BJ)": 126.3, "r²SCAN-D4": 81.4, "LC-ωPBE-D3(BJ)": 172.3, "CCSD(T)": 139.1, "ωB97M-V in C-PCM": 138.9}, {"member": "SiF₃–CH₃", "ωB97M-V": 146.8, "PBE0-D3(BJ)": 137.6, "r²SCAN-D4": 92.0, "LC-ωPBE-D3(BJ)": 174.1, "CCSD(T)": 149.9, "ωB97M-V in C-PCM": 140.1}], "agreement": {"margin": 4.0, "all methods": {"on_each_member's_sign": {"agree": 4, "disagree": 0}, "on_each_pair's_order": {"agree": 5, "disagree": 0, "too_close_to_tell": 1}}, "PBE0-D3(BJ) against ωB97M-V": {"on_each_member's_sign": {"agree": 4, "disagree": 0}, "on_each_pair's_order": {"agree": 5, "disagree": 0, "too_close_to_tell": 1}, "mean_difference": -17.8, "mean_absolute_difference_as_percent_of_the_mean_size": 11.2, "mean_absolute_difference_in_changes_between_members_as_percent_of_their_mean_size": 36.9}, "r²SCAN-D4 against ωB97M-V": {"on_each_member's_sign": {"agree": 4, "disagree": 0}, "on_each_pair's_order": {"agree": 5, "disagree": 0, "too_close_to_tell": 1}, "mean_difference": -61.3, "mean_absolute_difference_as_percent_of_the_mean_size": 38.5, "mean_absolute_difference_in_changes_between_members_as_percent_of_their_mean_size": 31.9}, "LC-ωPBE-D3(BJ) against ωB97M-V": {"on_each_member's_sign": {"agree": 4, "disagree": 0}, "on_each_pair's_order": {"agree": 5, "disagree": 0, "too_close_to_tell": 1}, "mean_difference": 27.6, "mean_absolute_difference_as_percent_of_the_mean_size": 17.3, "mean_absolute_difference_in_changes_between_members_as_percent_of_their_mean_size": 7.5}, "CCSD(T) against ωB97M-V": {"on_each_member's_sign": {"agree": 4, "disagree": 0}, "on_each_pair's_order": {"agree": 5, "disagree": 0, "too_close_to_tell": 1}, "mean_difference": -6.68, "mean_absolute_difference_as_percent_of_the_mean_size": 5.2, "mean_absolute_difference_in_changes_between_members_as_percent_of_their_mean_size": 51.5}, "ωB97M-V in C-PCM against ωB97M-V": {"on_each_member's_sign": {"agree": 4, "disagree": 0}, "on_each_pair's_order": {"agree": 5, "disagree": 0, "too_close_to_tell": 1}, "mean_difference": -9.88, "mean_absolute_difference_as_percent_of_the_mean_size": 6.2, "mean_absolute_difference_in_changes_between_members_as_percent_of_their_mean_size": 25.2}}}]}